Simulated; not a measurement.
{"what": "One Ar atom of 25 eV hits amorphous HfO₂ with 6.7 OH per nm², along the normal, as an ion from a plasma would", "aimed_at": "point 1 of an evenly scattered sequence", "series": "Other records change one of the energy, the projectile, the angle, the aim and the surface.", "method": "Born–Oppenheimer dynamics on r²SCAN forces from plane-wave PAW DFT in VASP, at a cutoff of 400 eV, with the PAW files O_GW_new, Hf_sv_GW, H_GW and Ar_GW, the Γ point, Gaussian smearing of 0.08 eV and no dipole correction. Our script moved the atoms by velocity Verlet, with a varying time step. The slab was relaxed in r²SCAN, to forces of 0.04 eV/Å, and starts at rest, with no thermal or zero-point motion. The Ar arrives as a neutral atom with 25 eV far from the surface, and stands for an ion that has been neutralised on its way in. The atoms at the slab's back are on weak springs, with friction and a mass of at least 16 daltons, so that they take up the shock as a deep solid would. Atoms over 6.2 Å to the side of the first contact have a weaker friction, which takes up what would have spread sideways, unless the projectile has touched them or they're off their sites. Spin-polarised states are tried as atoms come loose. They're also tried every 70 steps while a bond is broken. From 122 fs on, up to 32 more trials come every four steps while a recoil of B, C, N, O, S, Se, Mo or W that has been torn from its bonds has no moment, or has come back with a high spin (when a lower one is tried), and up to 20 of them every ten steps while a bond is broken and there's no spin. A torn recoil counts as loose. If a trial's state is lower, and the atom or group that gains the moment is loose, that gets the difference back as motion, having been pulled back by too high a state. Otherwise the difference is lost. Whatever comes clear of the slab is taken out of the cell, and its energy is corrected for the rest of its way by calculating it and the slab apart. The run ends 60 fs after the last atom had 1 eV or was on its way out, or at a limit of time or steps. It goes on for up to 510 fs after the hardest collision while a halogen, or a projectile heavier than He, is driven in and most of the energy is potential, since it may then rebound. If a bond has changed, an atom other than H is over 2 Å from its place, or the slab has gained or lost an atom, it's then relaxed with its back held, which is a sudden quench.", "surface": "The slab was cut from a glass that the learned potential PET-MAD-S 1.6 quenched from the melt, and that r²SCAN+rVV10 relaxed to zero stress. Its lower part is held, and carries three split water molecules. That potential placed the water, and annealed the slab, and r²SCAN+rVV10 then chose among several forms. This is one patch of 1.2 nm² of one glass, whose sites differ from each other and from other patches'. For this impact it was repeated sideways, to 2 times the area. The cell is Hf₅₆O₁₂₆H₂₈, over 239 Å², and 13.0 Å thick. Here only 44 atoms count as its back, and the rest are free.", "known_errors": "This is one trajectory, and no yield or mean. The first collision changes smoothly with the aim and the energy, but what leaves and what damage stays can change wholly with a shift of a few tenths of an Å, as a real surface's vibrations would bring. The surface is undamaged, where one under a plasma is soon disordered. The electrons stay in their ground state, so an ion's neutralisation energy and any heating of the electrons are left out. Along the part of its path that lies no more than 1 Å outside the slab, Lindhard and Scharff's formula puts the projectile's loss to them at 4.3 eV (17% of its energy), which is only a rough guide for so slow an atom, and ignores the slab's gap, which should lessen it. The usual cells' sizes and frictions were tested with the learned potential NEP89 and a ZBL repulsion, on 780 impacts of Ar at 25 to 75 eV on 13 surfaces, against cells of about 800 to 1,500 atoms, which for the amorphous ones were wider but no deeper. The projectile's fate was the same in 97%, and the energy that it kept differed by a mean 0.4% of the impact's. Where either cell lost an atom off its top, both lost as many in about 70%. The counts of broken bonds differed by 28% of their mean. This sort of impact hasn't been checked against measurements.", "doubts": ["Some of these results are doubtful; see the notes after them."], "depths": "Depths count down from the host's top, which is the highest atom of its own elements in the slab at rest, outside any loose molecule, and are negative above that. Bonds are judged by distance.", "first_atoms_near_the_line_of_flight_in_r²SCAN": [{"atom": "H", "depth_Å": 0.83, "off_the_line_by_Å": 1.81, "bonded_to": "1 O", "its_shortest_bond_Å": 0.97, "Bader_charge_e": 0.67}, {"atom": "O", "depth_Å": 1.22, "off_the_line_by_Å": 1.95, "bonded_to": "2 Hf and 1 H", "its_shortest_bond_Å": 0.97, "Bader_charge_e": -1.35}, {"atom": "Hf", "depth_Å": 3.3, "off_the_line_by_Å": 1.4, "bonded_to": "7 O", "its_shortest_bond_Å": 2.09, "Bader_charge_e": 2.63}, {"atom": "O", "depth_Å": 3.39, "off_the_line_by_Å": 1.78, "bonded_to": "3 Hf", "its_shortest_bond_Å": 2.12, "Bader_charge_e": -1.33}], "outcome_in_r²SCAN": "The Ar is reflected, and keeps 10.93 eV (43.7% of its energy). Nothing else leaves within 241 fs. No bond is left broken or new.", "the_trajectory_in_r²SCAN": {"fs": 241, "steps": 167, "the_projectile's_greatest_depth_Å": 3.13, "its_closest_approaches_Å": {"H": 2.03, "Hf": 1.87, "O": 1.82}, "what_came_clear": [{"what": "Ar", "through": "the top", "clear_after_fs": 181, "kinetic_energy_far_away_eV": 10.93, "degrees_from_the_normal": 31, "turned_by_degrees": 149, "cost_of_the_rest_of_its_way_when_taken_out_eV": 0.01}], "greatest_kinetic_energy_of_one_of_the_slab's_atoms_eV": {"O": {"in_the_trajectory": 3.47, "from_a_head-on_collision_of_two_free_atoms": 20.42}, "Hf": {"in_the_trajectory": 2.49, "from_a_head-on_collision_of_two_free_atoms": 14.94}, "H": {"in_the_trajectory": 0.21, "from_a_head-on_collision_of_two_free_atoms": 2.4}}, "where_the_energy_is_at_the_end_eV": {"the_motion_of_all_that_left": 10.93, "the_motion_of_all_that_stayed": 7.09, "potential_energy": 5.77, "taken_up_by_friction": 1.99, "lost_by_the_total's_error": -0.78}, "some_steps": {"columns": ["fs", "the projectile's depth, Å", "its kinetic energy, eV", "its nearest atom, Å", "the slab's kinetic energy, eV", "the potential energy, eV"], "rows": [[1.2, -1.54, 25.01, "H 2.98", 0.0, -0.01], [7.1, -0.89, 24.94, "H 2.50", 0.0, 0.07], [13.0, -0.25, 24.49, "H 2.14", 0.02, 0.51], [19.0, 0.4, 23.47, "H 2.04", 0.2, 1.37], [25.1, 1.03, 22.74, "O 2.20", 0.6, 1.71], [31.2, 1.67, 21.68, "Hf 2.28", 0.45, 2.93], [37.6, 2.27, 17.72, "Hf 2.04", 0.64, 6.71], [45.9, 2.86, 11.22, "O 1.82", 4.34, 9.5], [53.4, 3.12, 6.11, "Hf 1.87", 5.67, 13.31], [77.4, 2.44, 9.99, "O 2.39", 7.45, 7.69], [113.4, 0.46, 11.21, "H 2.47", 5.46, 8.5], [140.4, -1.1, 10.75, "H 2.07", 6.69, 7.51], [176.4, -3.3, 10.94, "H 3.12", 6.93, 6.66], [216.9, null, null, null, 6.22, 6.96]]}}, "the_hardest_collision": {"about": "The step with the greatest force on the projectile, before anything had left. Its potential energy counts from the slab at rest and the projectile far away, and is a single point in each method on r²SCAN's structures.", "fs": 53.4, "depth_Å": 3.12, "nearest_atom": "Hf", "distance_Å": 1.87, "r²SCAN_force_eV_per_Å": 27.0, "the_projectile's_kinetic_energy_eV": 6.11, "potential_energy_eV": {"r²SCAN": 13.31, "r²SCAN+rVV10": 13.06, "PBEsol": 12.51, "RPBE": 14.08}, "the_methods'_spread": "1.57 eV, which is 6% of the impact's energy"}, "starting_structure": {"about": "36 atoms at and beneath the first contact, relaxed in r²SCAN. All places are in Cartesian Å, with x and y from the aim, and z from the host's top. The line of flight crosses x = y = 0 at z = 2.53.", "cell": [[10.744, 10.819, 0.0], [-11.346, 10.819, 0.0], [0.0, 0.0, 27.0]], "r²SCAN_gap_on_these_k-points_eV": 4.37, "atoms": ["H 4.83 0.09 0.03", "H 2.55 4.21 -0.48", "H 1.07 1.46 -0.83", "O 4.44 0.09 -0.85", "H 2.22 -2.79 -1.00", "O 1.74 0.88 -1.22", "O 2.31 3.72 -1.28", "Hf 3.58 1.96 -1.67", "O 2.83 -2.85 -1.76", "Hf 4.34 -1.39 -2.39", "O 0.69 -4.90 -2.60", "O 0.14 2.33 -2.65", "O -2.20 4.12 -2.84", "O -1.72 -3.01 -3.09", "Hf 1.31 4.09 -3.09", "O 3.30 0.15 -3.15", "Hf 1.26 0.62 -3.30", "Hf -3.74 -2.60 -3.35", "O 0.97 -1.49 -3.39", "O 2.59 2.49 -3.47", "O -3.37 1.96 -3.69", "Hf 1.94 -3.45 -3.70", "Hf -1.42 2.45 -3.90", "O 3.83 -2.58 -3.94", "O -0.67 0.44 -4.25", "O -2.79 -1.01 -4.26", "Hf -0.84 -1.66 -4.49", "O -0.22 4.17 -4.54", "O 0.16 -3.62 -4.76", "Hf -4.14 0.40 -4.90", "O 1.50 1.11 -5.32", "Hf 3.43 1.34 -5.68", "O -1.34 2.33 -5.88", "O 0.37 -1.25 -6.16", "O -1.68 -2.58 -6.24", "Hf -0.07 0.74 -6.56"]}, "notes_on_the_results": {"doubts": ["The total energy rose by up to 0.78 eV (3% of the impact's energy)."]}, "run_times": ["r²SCAN relaxation in VASP, 2 runs (210 atoms): 3,807 to 3,943 s each on 32 vCPUs (AMD EPYC, Intel Xeon).", "single points of a free atom or molecule in VASP, in several spin states (r²SCAN) (1 atoms): 32 s on 16 vCPUs (AMD EPYC).", "a leg of a r²SCAN trajectory in VASP, 5 runs (211 atoms): 5,204 to 7,477 s each on 32 vCPUs (AMD EPYC).", "single points in VASP (r²SCAN, r²SCAN+rVV10, PBEsol, RPBE), 2 runs (210 to 211 atoms): 877 to 1,657 s each on 32 vCPUs (AMD EPYC).", "single points of a free atom or molecule in VASP, in several spin states (r²SCAN, r²SCAN+rVV10, PBEsol, RPBE) (1 atoms): 54 s on 16 vCPUs (AMD EPYC).", "r²SCAN single point in VASP, with Bader's charges by critic2 (210 atoms): 854 s on 32 vCPUs (AMD EPYC)."]}